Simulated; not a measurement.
{"formula": "Fr3KTe2O8", "space_group": "P-3m1", "property": "effective masses", "method": {"name": "r²SCAN without spin–orbit coupling or phonons, as the bare bands' conductivity masses, averaged over each edge's carriers at 300 K", "program": "The DFT code and BoltzTraP2 26.3.1"}, "notes": ["A carrier's mass is the harmonic mean over directions.", "The distance to the next band is the least at one k-point, among the states within 0.1 eV of the edge.", "Spin–orbit coupling on its heavy atoms can change the masses markedly.", "The remaining notes are on the crystal's structure and ground state.", "Nearly all the compounds of Fr from which the hull is built are copies of like elements' compounds, so a missing competing phase is likelier than usual.", "The gap in r²SCAN is typically 20 to 30% too narrow, by our tests."], "caution": "Some of these results are doubtful; see the notes after them.", "structure": {"cell": {"a": 6.649, "c": 8.552}, "sites": [["Fr", "1a", 0, 0, 0], ["Fr", "2d", "1/3", "2/3", 0.3317], ["K", "1b", 0, 0, 0.5], ["Te", "2d", "1/3", "2/3", 0.7778], ["O", "2d", "1/3", "2/3", -0.0102], ["O", "6i", 0.1854, 0.8146, 0.7001]], "relaxed_in": "r²SCAN", "starting_structure": "a guess, made by putting other elements into another crystal's structure, with its cell estimated from like compounds, by learned potentials and a fit to DFT's volumes"}, "values": {"electron_mass_mₑ": 0.53, "electron_masses_by_direction_mₑ": {"in the ab plane": 0.56, "along c": 0.46}, "electron_density_of_states_mass_mₑ": 0.51, "effective_density_of_conduction_states_at_300_K_per_cm3": 9.2e+18, "conduction_bottom_at": "Γ", "distance_to_the_next_conduction_band_eV": 0.89, "hole_mass_mₑ": 7.1, "hole_masses_by_direction_mₑ": {"in the ab plane": 11, "along c": 4.0}, "hole_density_of_states_mass_mₑ": 9.0, "effective_density_of_valence_states_at_300_K_per_cm3": 6.8e+20, "valence_top_at": "K", "distance_to_the_next_valence_band_eV": 0.0}, "ground_state": {"method": "r²SCAN", "program": "dft", "energy_above_hull_meV_per_atom": 2, "magnetic_order": "none"}, "notes_on_the_results": {"notes": ["With spin–orbit coupling the valence top is at Γ, so the holes' masses may differ from these."], "on_the_method": {"known_error": "We have no test on bands as narrow as its holes', whose masses depend strongly on the functional, and whose real carriers often hop as small polarons, while in our tests the electrons' masses of 12 semiconductors were 8% off HSE06's."}}, "run_times": {"this_property": ["r²SCAN single point with band energies (14 atoms, 36 k-points, bands at 31 k-points): 32 s on 4 vCPUs (Intel Xeon).", "r²SCAN single point with band energies, 4 runs (14 atoms, 36 k-points): from 16 s (bands at 184 k-points) to 82 s (bands at 320 k-points) on 16 vCPUs, summing to 3.2 min.", "BoltzTraP2, band interpolation and Boltzmann transport (14 atoms, 10 bands, 243 irreducible k-points): 7 s on 4 vCPUs (AMD EPYC).", "Together these used 54 vCPU-minutes."]}}